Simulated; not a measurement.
{"formula": "Li2ZnSnTe4", "space_group": "Pc", "property": "Bader charges", "method": {"name": "r²SCAN+rVV10, with Bader's analysis of the density", "program": "our DFT code", "known_error": "In our tests on over 100 crystals, our DFT code's and VASP's mean charges of an element differed by 0.01 e in the median, and by about 0.3 e at most, in perchlorates, where our DFT code's match a calculation with all the electrons."}, "notes": ["A Bader charge is not an oxidation state: in a salt it's usually smaller, and in an alloy it also counts how the atoms share the space.", "Our own script averages the atoms' charges, and gives any maximum of the density on a bond between two like atoms of a non-metal or metalloid to those atoms.", "The values leave out spin–orbit coupling.", "The remaining notes are on the crystal's structure and ground state.", "The gap in r²SCAN+rVV10 is typically 20 to 30% too narrow, by our tests.", "With spin–orbit coupling a gap in r²SCAN+rVV10 is usually too narrow, so it needn't be nearer the real one than the gap without."], "values": {"mean_charges_e": {"Li": 0.87, "Zn": 0.6, "Sn": 0.85, "Te": -0.8}, "mean_basin_volumes_Å3": {"Li": 4.0, "Zn": 17.0, "Sn": 25.7, "Te": 49.4}}, "structure": {"cell": {"a": 7.272, "b": 7.598, "c": 11.565, "beta": 129.02}, "sites": [["Li", "2a", 0, 0.1571, 0], ["Li", "2a", 0.2607, 0.3354, 0.757], ["Zn", "2a", 0.7549, 0.3245, 0.2504], ["Sn", "2a", 0.5069, 0.1722, 0.503], ["Te", "2a", 0.1174, 0.3293, 0.2491], ["Te", "2a", 0.3871, 0.1707, 0.0086], ["Te", "2a", 0.6344, 0.3471, 0.7535], ["Te", "2a", 0.8837, 0.1847, 0.4992]], "relaxed_in": "r²SCAN+rVV10", "starting_structure": "a guess, made by putting other elements into another crystal's structure, and relaxing or resizing it with learned potentials"}, "ground_state": {"method": "r²SCAN+rVV10", "program": "our DFT code", "energy_above_hull_meV_per_atom": 6, "magnetic_order": "none"}, "run_times": {"this_property": ["Our DFT code, r²SCAN+rVV10 single point with Bader charges (16 atoms, 80 k-points): 42 s on 16 vCPUs (Intel Xeon)."]}}